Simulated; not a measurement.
{"reaction": "Co(Me-amd)2 + CH3 → Co(CH3NC(CH3)NCH2)(Me-amd) + CH4", "what": "Abstraction in the gas: CH3 takes H from C.", "abbreviations": {"Me-amd": "N,N'-dimethylacetamidinate, C4H9N2"}, "about": "One reaction of two uncharged molecules in the gas. The first is a precursor for atomic layer or chemical vapour deposition, a fragment of one or the product of its earlier exchanges, and the other a co-reactant, etchant, by-product or radical that it may meet. Such reactions run where doses overlap, and are only analogues of those on a surface. The reaction was listed by rule, so the same pair may react faster in another way, and its molecules may never have been made. Each is taken as a monomer, though some, such as BH3 and many of Al's, dimerise. Formulas show which atoms are joined, and no multiple bonds.", "method": {"program": "PySCF 2.15.1, in Gaussian basis sets with density fitting. Elements beyond Kr have scalar-relativistic core potentials, and lighter ones no relativity.", "search": "The learned potential OrbMol-v2 searched each molecule's shapes, conformers and spins. It sought the path from random guesses with the bonds half made, and by drawing the free molecules together, and followed each saddle down on both sides. Isomers of one complex are taken to interconvert freely.", "structures": "The lowest few forms of each molecule and the lowest path's saddles were relaxed in ωB97X-D3(BJ), in def2-TZVP with def2-SVP on C and H. So were that path's intermediates, and the reactants' complex and the deepest one where the potential binds them by over 34 kJ/mol, in one whole spin. That functional also gave the harmonic vibrations (by finite differences), the dipoles, the Mayer bond orders and the Hirshfeld charges, whose free atoms are spherical, spin-restricted Hartree–Fock ones.", "energies": "Single points on those structures in def2-TZVPD, with no counterpoise correction. ωB97M-V is the main method, and each molecule has the spin that is lowest in it. Open shells are unrestricted, and so is a singlet saddle, pair's complex or molecule with a partly filled d shell, where ωB97X-D3(BJ) finds that lower. Those states were tested for stability only in that functional, from which the others start. The d⁰ molecules of Cr, Ru and Os were tested too, unless a doubt says otherwise, but are taken as open shells only where all four functionals prefer that by 8 kJ/mol or more, since exact exchange favours it. Other singlet molecules are restricted and untested. r²SCAN has no exact exchange, and usually puts barriers too low. Spin–orbit coupling is left out, but for the levels of free O, OH and halogen atoms, which are from separate first-order PBE0 runs in our DFT code.", "thermal_terms": "Ideal gases at 1 bar, of rigid rotors with unscaled harmonic vibrations, each in one conformer. The entropy of modes under about 100 cm⁻¹ is damped by Grimme's formula. All the methods share these terms.", "rates": "Transition-state theory from the free reactants over each saddle, with Eckart's tunnelling. That is in series with their meeting, as hard spheres 5 Å across, and with the products' parting, by detailed balance with such a meeting (or for a single product, with its falling apart at kT/h). They're forward rates, in the limit of high pressure, with any complex in a steady state. An error of 10 kJ/mol changes one eightfold at 300 °C. The shared entropies' error can be tenfold too, and isn't in the spread."}, "known_errors": ["Against measurements on small molecules, ωB97M-V missed three of our five marks. Its reaction enthalpies are off by 7 kJ/mol on average (8%) in 27 cases with no transition metal, which passed, and by 20 (24%) in 14 with one, which missed. Its 16 rates of abstraction are off threefold on average, which passed. Its 12 other rates are off twentyfold, and their changes between like cases by 106%, which missed. The worst are its only two of transition metals: Ti(NMe2)4 with NH3 is ten million times too slow, for no known reason, and Fe(CO)4 with H2, which changes spin, 20,000 times too fast. Its 20 activation energies are off by 7 kJ/mol (42%), which missed. In that order CCSD(T), which lacks that Ti case, is off by 6%, 16%, elevenfold, eightfold and 21%. Four more cases have no calculated rate. Nearly all the rates are of silanes and germanes, and none is of Mo, W, Ru, Rh or Ir, nor of an exchange between centres, a silylation, an addition to an oxo or a transfer of O.", "In 47 random cases with a rate, most of them small, a separate search from other random starts gave one over ten times higher in 1 (2%), by 300,000 times, and over ten times lower in 2.", "DFT refines only the potential's lowest saddle for a stage, unless that fails. "], "molecules": {"Co(Me-amd)2": {"spin": "quartet", "other_spins_over_it_kJ_mol": {"doublet": {"ωB97M-V": 30.2, "PW6B95-D3(BJ)": 22.3, "PBE0-D3(BJ)": 30.6, "r²SCAN-D4": 2.8}}, "reacting_bonds": ["C–H 1.10 Å, order 0.96"], "charges_e": ["Co +0.37", "C -0.07"], "dipole_D": 0.03, "symmetry_number": 4}, "CH3": {"spin": "doublet", "dipole_D": 0.0, "symmetry_number": 6}, "Co(CH3NC(CH3)NCH2)(Me-amd)": {"spin": "triplet", "other_spins_over_it_kJ_mol": {"quintet": {"ωB97M-V": 10.0, "PW6B95-D3(BJ)": 10.6, "PBE0-D3(BJ)": 4.4, "r²SCAN-D4": 30.5}, "singlet": {"ωB97M-V": 35.6, "PW6B95-D3(BJ)": 36.3, "PBE0-D3(BJ)": 47.0, "r²SCAN-D4": 11.6}}, "charges_e": ["Co +0.28"], "dipole_D": 1.82, "symmetry_number": 1}, "CH4": {"spin": "singlet", "reacting_bonds": ["C–H 1.10 Å, order 1.00"], "dipole_D": 0.0, "symmetry_number": 12}}, "reaction_enthalpy_at_298_K_kJ_mol": {"ωB97M-V": -85.5, "PW6B95-D3(BJ)": -96.7, "PBE0-D3(BJ)": -83.8, "r²SCAN-D4": -107.7, "range": "23.9 kJ/mol, 26% of their mean size", "signs": "agree"}, "of_which_zero_point_kJ_mol": 7.6, "reaction_entropy_at_298_K_J_mol_K": -9.1, "ωB97M-V_reaction_free_energy_at_1_bar_kJ_mol": {"100 °C": -81.9, "200 °C": -80.6, "300 °C": -79.2, "400 °C": -77.6}, "paths": [{"whole_spin": "triplet", "tries": 224, "path": "The lowest found. A lower one may exist.", "stages": [{"saddle_between": "the reactants' complex and the products' complex, by descents on the potential, whose saddle is like this one", "imaginary_mode_cm-1": "1509i", "enthalpy_over_the_free_reactants_at_298_K_kJ_mol": {"ωB97M-V": 62.8, "PW6B95-D3(BJ)": 41.7, "PBE0-D3(BJ)": 45.3, "r²SCAN-D4": 13.8, "range": "49.0 kJ/mol, 120% of their mean size", "signs": "agree"}, "of_which_zero_point_kJ_mol": -0.5, "entropy_at_298_K_J_mol_K": -136.2, "parting": ["C–H 1.26 Å, order 0.61"], "forming": ["C–H 1.47 Å, order 0.42"], "charge_on_the_first_reactants_atoms_e": 0.05, "spin_on_them": 1.44, "structure_Å": "Co 0.00 0.00 0.00; C 0.32 -2.64 -1.76; H 1.05 -3.02 -1.03; H -0.58 -3.28 -1.70; H 0.76 -2.78 -2.76; N 0.05 -1.25 -1.47; C -0.83 -0.51 -2.14; C -1.65 -0.98 -3.31; H -1.16 -1.82 -3.82; H -1.80 -0.16 -4.03; H -2.64 -1.31 -2.97; N -0.93 0.68 -1.56; C -1.97 1.60 -1.79; H -2.91 1.35 -0.98; H -1.67 2.63 -1.54; H -2.42 1.56 -2.79; C 1.49 -1.85 2.19; H 2.39 -1.57 2.76; H 0.83 -2.43 2.86; H 1.82 -2.53 1.38; N 0.83 -0.71 1.61; C 0.40 0.32 2.31; C 0.57 0.48 3.80; H -0.05 -0.28 4.32; H 0.26 1.47 4.14; H 1.62 0.30 4.08; N -0.22 1.18 1.50; C -0.88 2.39 1.93; H -0.18 3.12 2.37; H -1.68 2.20 2.66; H -1.34 2.87 1.05; C -3.86 0.94 0.06; H -4.36 1.86 0.38; H -3.18 0.51 0.81; H -4.52 0.21 -0.42"}], "lowest_complexes_found": [{"what": "the reactants' complex", "enthalpy_over_the_free_reactants_at_298_K_kJ_mol": {"ωB97M-V": -64.6, "PW6B95-D3(BJ)": -72.8, "PBE0-D3(BJ)": -73.2, "r²SCAN-D4": -111.8, "range": "47.2 kJ/mol, 59% of their mean size", "signs": "agree"}, "entropy_at_298_K_J_mol_K": -151.3, "parting": ["C–H 1.10 Å, order 0.96"], "forming": ["C–H 2.97 Å, order 0.00"], "other_bonds_between_the_two": ["Co–C 1.95 Å, order 0.99"], "charge_on_the_first_reactants_atoms_e": 0.11, "spin_on_them": 2.13}]}], "rates": {"°C": [100, 200, 300, 400], "log10_rate_constant_cm3_per_molecule_and_s": {"ωB97M-V": [-21.7, -20.1, -19.0, -18.2], "PW6B95-D3(BJ)": [-18.8, -17.8, -17.1, -16.5], "PBE0-D3(BJ)": [-19.3, -18.2, -17.4, -16.8], "r²SCAN-D4": [-15.0, -14.8, -14.6, -14.4], "range": [6.7, 5.3, 4.4, 3.8]}, "ωB97M-V_log10_chance_per_collision": [-12.4, -10.9, -9.9, -9.1], "ωB97M-V_limited_at_300_°C_by": "a saddle", "ωB97M-V_tunnelling_factor_at_the_highest_saddle": [6.1, 2.8, 1.9, 1.6]}, "doubts": ["Some of these results are doubtful; see the notes after them."], "notes_on_the_results": {"doubts": ["Co(CH3NC(CH3)NCH2)(Me-amd) mixes spins (⟨S²⟩ is 2.40 in ωB97M-V, for 2), so one determinant describes it poorly, and nothing was projected out."]}, "run_times": ["search over shapes, conformers and spins, with the learned potential OrbMol-v2, 2 runs (30 to 31 atoms): 229 to 294 s each on 16 vCPUs (AMD EPYC).", "ωB97X-D3(BJ) relaxations and vibrations, and single points in four functionals, in PySCF, 2 runs (30 to 31 atoms): 10,732 to 16,410 s each on 16 vCPUs (AMD EPYC).", "search over shapes, conformers and spins, with the learned potential OrbMol-v2, 2 runs (4 to 5 atoms): 9 to 13 s each on 4 vCPUs (AMD EPYC, Intel Xeon).", "ωB97X-D3(BJ) relaxations and vibrations, and single points in four functionals, in PySCF, 2 runs (4 to 5 atoms): 15 to 17 s each on 4 vCPUs (AMD EPYC).", "search for a reaction's path, with the learned potential OrbMol-v2, 2 runs (35 atoms): 1,557 to 1,691 s each on 16 vCPUs (AMD EPYC).", "ωB97X-D3(BJ) saddle search and vibrations, and single points in four functionals, in PySCF (35 atoms): 29,221 s on 16 vCPUs (AMD EPYC).", "ωB97X-D3(BJ) relaxation of a complex, its vibrations, and single points in four functionals, in PySCF (35 atoms): 24,776 s on 16 vCPUs (AMD EPYC)."]}